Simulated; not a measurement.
{"material": "Cmcm Sr₃Sn₂O₇(100) on P-4m2 InGaP₂(001) [zincblende (100)]", "family": "junctions of semiconductors and insulators", "design": {"substrate": "InGaP2", "film": "Sr3Sn2O7", "fit": 1}, "method": "One abrupt interface between two stoichiometric slabs in vacuum, at 0 K, with the film strained to the substrate. Indices are on the axes of each space group's standard setting. Each crystal was relaxed beforehand in r²SCAN+rVV10 in VASP. The learned potential PET-MAD ranked its faces and endings, and with D3 chose the arrangement, and but for magnetic metals and some other magnets set the film's thinning and inner displacements and each slab's far face, which DFT holds as they are. r²SCAN+rVV10 in our DFT code (PAW, 480 eV, dipole correction) relaxed up to 6 Å on each side of the interface, and the same atoms of each slab alone, for up to three pairs of endings. The values are those of the pair with the highest work of separation less the cost of its two cuts, which is the potential's less what the bare slabs gain in DFT. A further search with PET-MAD and D3 then tried InGaP₂(001) with endings that keep alternate atoms of a plane, as on a chessboard. Its best pair of endings was relaxed in the same way, with its next if that was within 0.5 J/m², unless the potential put them over 1.5 J/m² behind the first search's best. They're ranked against single points of the first search's leading pair on that build, whose relaxed bare film they use where they share it. In that ranking the cuts' costs are from the bare slabs' DFT energies. Any lead of under 0.4 J/m² then counts as a tie, as does one against a further pair that rests on the cost of a slab whose two faces are unlike. Band edges are those of the unstrained bulk crystals in HSE06, plus any spin–orbit shift, lined up by the atoms' potentials in each slab's middle, and followed to the interface along any field there. The spin–orbit shifts of InGaP₂ and Sr₃Sn₂O₇ are from r²SCAN in VASP.", "check_against_measurements": {"summary": "The valence offsets were compared with published measurements on 103 pairs, whatever face was measured, and the conduction offsets on 40, many of them derived from measured gaps. They were 0.91 and 0.93 eV off (root mean square). Half of the valence offsets were within 0.38 eV, but 19 missed by over 1 eV, and the worst by 3.9 eV. Sorted afterwards, those with a face that is said to be made neutral by a partly filled plane, or with a warning of a field, did no better than predicting no change, and those with a gap of over 6 eV were about 1.2 eV off. The work and the dipole are unchecked. About a fifth of the library was added after this comparison: most of its magnets, ordered alloys and semimetals, every crystal of over 24 atoms, and those with Pr, Nd or a noble gas.", "properties": {"valence offset": {"bar": "missed, with a mean error in a change of 0.92 eV, against a bar of 0.35 and 1.76 for predicting no change", "least_change_taken_as_resolved": "0.95 eV"}, "conduction offset": {"bar": "missed, with a mean error in a change of 0.70 eV, against a bar of 0.35 and 1.42 for predicting no change", "least_change_taken_as_resolved": "0.95 eV"}}}, "known_limit": "Our DFT code often warns that a k-mesh, which is shifted off Γ, lacks the crystal's symmetry. For 107 bulk crystals with that warning, the HSE06 gaps were within 0.1 eV of VASP's. Its effect on the slabs is untested.", "warnings": ["Under this face, InGaP₂'s ordered cell has planes with unlike shares of In and Ga, where a random alloy's are alike. So its bare levels and the values belong to this ordering and ending, and needn't be the alloy's.", "InGaP₂ is a small ordered cell, which stands for a crystal whose mixed atoms are usually disordered. Its gap and band edges may differ from a random one's by a few tenths of an eV.", "Nothing tests how far the two crystals would react in time, or whether this interface could be grown. Other faces, endings or oxygen contents can give very different values."], "caution": "Some of these results are doubtful; see the notes after them.", "substrate": {"formula": "InGaP2", "space_group": "P-4m2", "lattice_lengths_A": [3.985, 3.985, 5.709], "face": "(001)", "cells_in_the_ending": 2, "outer_planes_before_relaxing": "Ga, P₂ at 1.3 Å, In₂ at 2.9 Å", "on_the_relaxed_bare_face": "each element's outermost atom lies at a depth of 0.0 Å for Ga, 0.1 Å for P and 1.7 Å for In", "hse06_gap_eV": 1.78, "r2scan_rvv10_gap_without_spin_orbit_coupling_eV": 1.39, "spin_orbit_coupling_included": true, "bare_ionisation_energy_eV": 5.33, "bare_electron_affinity_eV": 3.55}, "film": {"formula": "Sr3Sn2O7", "space_group": "Cmcm", "lattice_lengths_A": [20.533, 5.791, 5.709], "face": "(100)", "cells_in_the_ending": 1, "outer_planes_before_relaxing": "Sr₂O₂, Sn₂O₂ at 1.9 Å, O₂ at 2.3 Å", "on_the_relaxed_bare_face": "each element's outermost atom lies at a depth of 0.0 Å for O, 0.1 Å for Sr and 2.0 Å for Sn", "note": "The lattice lengths are the unstrained crystal's, and the bare levels the strained film's.", "hse06_gap_eV": 4.12, "r2scan_rvv10_gap_without_spin_orbit_coupling_eV": 3.16, "spin_orbit_coupling_included": true, "bare_ionisation_energy_eV": 5.14, "bare_electron_affinity_eV": 1.02}, "fit": "1 cell of Sr₃Sn₂O₇(100) on 2 of InGaP₂(001), with [010] along [110], in 31.8 Å² and 80 atoms; the film is strained by −1.3% and −2.7% in the plane and +1.8% along its normal", "values": {"valence_offset_eV": -2.62, "conduction_offset_eV": -0.27, "work_of_separation_J_per_m2": null, "shortest_distance_across_A": 1.91, "interface_dipole_eV": null, "alignment": "staggered (type II), with the lower conduction edge in Sr₃Sn₂O₇ and the higher valence edge in InGaP₂"}, "standard_errors": {"work_of_separation_J_per_m2": null, "valence_offset_eV": 0.31, "conduction_offset_eV": 0.31, "interface_dipole_eV": null, "shortest_distance_across_A": 0.13}, "definitions": {"valence_offset_eV": "The film's valence edge less the substrate's.", "conduction_offset_eV": "The film's conduction edge less the substrate's.", "work_of_separation_J_per_m2": "The energy to part the interface into two relaxed slabs, with the film still strained.", "shortest_distance_across_A": "The shortest distance between an atom of the substrate and one of the film.", "interface_dipole_eV": "How far joining raises the film's levels against the substrate's, from where a common vacuum level puts them.", "standard_errors": "Rough allowances for tied endings, a field in a slab, charge in r²SCAN's bands or a semimetal's gap on the k-mesh. They aren't statistical, and leave out the method's own error."}, "search": ["InGaP₂(001) is made neutral by a partly filled outer plane, and ends, before relaxing and in 2 cells of its face, in Ga, P₂ at 1.3 Å, In₂ at 2.9 Å", "Sr₃Sn₂O₇ ends, before relaxing and in one cell of its face, in Sr₂O₂, Sn₂O₂ at 1.9 Å, O₂ at 2.3 Å", "InGaP₂'s indices are on its ordered cell's axes, and its (001) is the (100) face of its parent zincblende"], "other_endings": null, "bonding": "shortest distance across 1.91 Å (O–Ga, the film's atom first); contacts within 1.17 times their covalent radii and 0.7 Å of both atoms' shortest: O–Ga 3.1 per nm² at 1.91 Å, Sr–P 9.4 per nm² at 3.22–3.48 Å", "structure": {"cell_A": [[3.985, 3.985, 0.0], [-3.985, 3.985, 0.0], [0.0, 0.0, 56.0]], "symbols": "Ga P P In In P P Ga Ga P P In In P P Ga Ga P P In In P P Ga Ga P P In In P P Ga O O Sr Sr O O Sn Sn O O Sr Sr O O O O Sn Sn O O Sr Sr O O O O Sr Sr O O Sn Sn O O Sr Sr O O O O Sn Sn O O Sr Sr O O", "substrate_atoms": 32, "positions_from_the_learned_potential_A": [[-1.99, 5.98, 7.13], [1.99, 4.18, 7.22], [-1.99, 3.79, 7.22], [-0.0, 7.97, 8.86], [-0.0, 3.98, 8.86], [0.0, 5.97, 10.42], [-0.0, 1.99, 10.42], [1.99, 1.99, 11.71], [-1.99, 1.99, 11.71], [1.99, 3.98, 13.02], [-1.99, 3.98, 13.02], [0.0, 0.0, 14.57], [0.0, 3.98, 14.57], [0.0, 5.98, 16.12], [0.0, 1.99, 16.12], [1.99, 1.99, 17.42], [-1.99, 1.99, 17.42], [1.99, 3.98, 18.73], [-1.99, 3.98, 18.73], [0.0, 0.0, 20.28], [0.0, 3.98, 20.28], [0.0, 5.98, 21.83], [0.0, 1.99, 21.83], [1.99, 1.99, 23.13], [-1.99, 1.99, 23.13], [2.0, 3.98, 24.43], [-2.0, 3.98, 24.41], [0.01, 7.94, 25.99], [-0.02, 3.96, 25.97], [-0.15, 5.95, 27.59], [0.19, 1.99, 27.55], [2.02, 5.85, 28.24], [0.19, 3.71, 48.87], [-0.22, 7.26, 48.87], [1.93, 5.45, 48.69], [-1.96, 5.53, 48.69], [-0.02, 1.5, 47.11], [-2.0, 3.5, 47.09], [-0.01, 3.49, 46.84], [-0.01, 7.48, 46.84], [1.98, 3.49, 46.52], [-0.01, 5.49, 46.51], [-1.98, 5.52, 44.79], [1.96, 5.46, 44.79], [-3.74, 3.76, 44.79], [-0.27, 3.23, 44.79], [1.98, 3.5, 43.05], [-0.01, 5.49, 43.06], [-0.01, 7.48, 42.75], [-0.01, 3.49, 42.75], [-0.0, 1.5, 42.49], [-2.0, 3.49, 42.5], [-1.98, 5.5, 40.87], [1.96, 5.47, 40.87], [-0.21, 7.28, 40.69], [0.19, 3.7, 40.69], [2.18, 5.69, 38.46], [-2.19, 5.28, 38.46], [-0.03, 3.48, 38.28], [0.01, 7.5, 38.28], [1.99, 3.5, 36.66], [-0.01, 5.49, 36.65], [1.98, 5.48, 36.4], [-2.0, 5.49, 36.4], [-0.01, 1.51, 36.1], [-2.0, 3.5, 36.09], [0.05, 7.46, 34.36], [0.03, 3.44, 34.38], [-1.82, 5.78, 34.33], [1.7, 5.27, 34.36], [-0.05, 1.17, 32.51], [-1.62, 3.51, 32.56], [-2.02, 5.53, 32.29], [1.95, 5.53, 32.34], [1.61, 3.56, 32.02], [-0.0, 5.93, 32.08], [-0.09, 7.68, 30.33], [-0.14, 3.73, 30.31], [-2.14, 5.18, 30.33], [2.11, 5.66, 30.11]], "relaxed_positions_A": [[-1.99, 5.98, 7.13], [1.99, 4.18, 7.22], [-1.99, 3.79, 7.22], [-0.0, 7.97, 8.86], [-0.0, 3.98, 8.86], [0.0, 5.97, 10.42], [-0.0, 1.99, 10.42], [1.99, 1.99, 11.71], [-1.99, 1.99, 11.71], [1.99, 3.98, 13.02], [-1.99, 3.98, 13.02], [0.0, 0.0, 14.57], [0.0, 3.98, 14.57], [0.0, 5.98, 16.12], [0.0, 1.99, 16.12], [1.99, 1.99, 17.42], [-1.99, 1.99, 17.42], [1.99, 3.98, 18.73], [-1.99, 3.98, 18.73], [0.0, 0.0, 20.28], [0.0, 3.98, 20.28], [0.0, 5.98, 21.83], [0.0, 1.99, 21.83], [1.99, 1.99, 23.13], [-1.99, 1.99, 23.13], [2.0, 3.98, 24.44], [-2.0, 3.99, 24.43], [0.01, 7.94, 26.0], [-0.02, 3.95, 25.97], [-0.15, 5.95, 27.61], [0.19, 1.99, 27.58], [2.02, 5.85, 28.25], [0.19, 3.71, 48.87], [-0.22, 7.26, 48.87], [1.93, 5.45, 48.69], [-1.96, 5.53, 48.69], [-0.02, 1.5, 47.11], [-2.0, 3.5, 47.1], [-0.01, 3.49, 46.84], [-0.01, 7.48, 46.84], [1.98, 3.49, 46.53], [-0.01, 5.49, 46.51], [-1.98, 5.52, 44.79], [1.96, 5.46, 44.79], [-3.74, 3.76, 44.8], [-0.27, 3.23, 44.8], [1.98, 3.5, 43.06], [-0.01, 5.49, 43.06], [-0.01, 7.49, 42.76], [-0.01, 3.49, 42.76], [-0.0, 1.5, 42.49], [-2.0, 3.49, 42.5], [-1.98, 5.51, 40.88], [1.96, 5.47, 40.88], [-0.21, 7.28, 40.7], [0.19, 3.7, 40.7], [2.18, 5.69, 38.46], [-2.19, 5.28, 38.46], [-0.03, 3.48, 38.28], [0.01, 7.5, 38.28], [1.99, 3.5, 36.66], [-0.01, 5.49, 36.65], [1.98, 5.49, 36.4], [-2.0, 5.49, 36.4], [-0.01, 1.51, 36.1], [-2.0, 3.5, 36.09], [0.05, 7.46, 34.36], [0.03, 3.44, 34.37], [-1.82, 5.78, 34.34], [1.71, 5.27, 34.37], [-0.05, 1.18, 32.53], [-1.64, 3.51, 32.57], [-2.02, 5.53, 32.29], [1.95, 5.53, 32.33], [1.59, 3.56, 32.05], [-0.01, 5.94, 32.11], [-0.09, 7.68, 30.32], [-0.14, 3.74, 30.3], [-2.14, 5.19, 30.35], [2.1, 5.66, 30.15]], "largest_force_eV_per_A": 0.063}, "notes_on_the_results": {"warnings": ["InGaP₂'s bare levels, and so the dipole, are those of its partly filled plane, and may be far from a real surface's. So may the line-up, where the crystals hardly bond.", "Another arrangement ties with the reported one, so its values could have come first."], "why_null": "Values of other_endings, work_of_separation_J_per_m2 and interface_dipole_eV that aren't known to be sound are left out."}, "run_times": ["structure search with the learned potential PET-MAD and D3 (80 atoms): 239 s on 16 vCPUs (AMD EPYC).", "r²SCAN+rVV10 potentials and edges of a bulk crystal in our DFT code, 2 runs (4 to 24 atoms): 5 to 11 s each on 16 vCPUs (AMD EPYC).", "HSE06 band edges of a bulk crystal in our DFT code (4 atoms): 8 s on 16 vCPUs (AMD EPYC).", "HSE06 band edges of a bulk crystal in our DFT code (24 atoms): 8 s on 60 vCPUs (AMD EPYC).", "r²SCAN+rVV10 relaxation of a slab in our DFT code, 5 runs (32 to 80 atoms): 20 to 283 s each on 16 vCPUs (AMD EPYC).", "r²SCAN+rVV10 single point of a slab in our DFT code, 5 runs (32 to 80 atoms): 11 to 137 s each on 16 vCPUs (AMD EPYC, Intel Xeon).", "structure search with the learned potential PET-MAD and D3 (80 atoms): 199 s on 16 vCPUs (AMD EPYC).", "r²SCAN+rVV10 single point of a slab in our DFT code, 3 runs (80 atoms): 53 to 118 s each on 16 vCPUs (AMD EPYC, Intel Xeon).", "r²SCAN+rVV10 single point of a slab in our DFT code, 4 runs (32 to 48 atoms): 25 to 40 s each on 8 vCPUs (AMD EPYC, Intel Xeon).", "potentials and band edges of a bulk crystal in our DFT code, in r²SCAN+rVV10, 2 runs (4 to 24 atoms): 4 to 12 s each on 16 vCPUs (AMD EPYC, Intel Xeon).", "r²SCAN+rVV10 relaxation of a slab in our DFT code, 2 runs (80 atoms): 247 to 448 s each on 16 vCPUs (AMD EPYC, Intel Xeon).", "r²SCAN+rVV10 relaxation of a slab in our DFT code, 2 runs (32 atoms): 107 to 209 s each on 8 vCPUs (Intel Xeon).", "energies of bare slabs, with their faces cut and relaxed, in the learned potential PET-MAD with D3, 2 runs (32 atoms): 27 to 29 s each on 4 vCPUs (Intel Xeon).", "HSE06 band edges of InGaP₂, at listed points and over the zone, in our DFT code (4 atoms): 10 s on 16 vCPUs (Intel Xeon).", "HSE06 band edges of Sr₃Sn₂O₇, at listed points and over the zone, in our DFT code (24 atoms): 26 s on 16 vCPUs (AMD EPYC)."]}